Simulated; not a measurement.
{"material": "I-42d CaGeN₂(001) on Pm-3m SrMnO₃(100)", "family": "junctions of semiconductors and insulators", "design": {"substrate": "SrMnO3", "film": "CaGeN2", "fit": 1}, "method": "One abrupt interface between two stoichiometric slabs in vacuum, at 0 K, with the film strained to the substrate. Indices are on the axes of each space group's standard setting. Each crystal was relaxed beforehand in r²SCAN+rVV10 in VASP. The learned potential PET-MAD ranked its faces and endings, and with D3 chose the arrangement, and but for magnetic metals and some other magnets set the film's thinning and inner displacements and each slab's far face, which DFT holds as they are. r²SCAN+rVV10 in our DFT code (PAW, 480 eV, dipole correction) relaxed up to 6 Å on each side of the interface, and the same atoms of each slab alone, for up to three pairs of endings. The values are those of the pair with the highest work of separation less the cost of its two cuts, which is the potential's less what the bare slabs gain in DFT. Band edges are those of the unstrained bulk crystals in HSE06, plus any spin–orbit shift from r²SCAN in VASP, lined up by the atoms' potentials in each slab's middle, and followed to the interface along any field there.", "check_against_measurements": {"summary": "The valence offsets were compared with published measurements on 103 pairs, whatever face was measured, and the conduction offsets on 40, many of them derived from measured gaps. They were 0.91 and 0.93 eV off (root mean square). Half of the valence offsets were within 0.38 eV, but 19 missed by over 1 eV, and the worst by 3.9 eV. Sorted afterwards, those with a face that is said to be made neutral by a partly filled plane, or with a warning of a field, did no better than predicting no change, and those with a gap of over 6 eV were about 1.2 eV off. The work and the dipole are unchecked. About a fifth of the library was added after this comparison: most of its magnets, ordered alloys and semimetals, every crystal of over 24 atoms, and those with Pr, Nd or a noble gas.", "properties": {"valence offset": {"bar": "missed, with a mean error in a change of 0.92 eV, against a bar of 0.35 and 1.76 for predicting no change", "least_change_taken_as_resolved": "0.95 eV"}, "conduction offset": {"bar": "missed, with a mean error in a change of 0.70 eV, against a bar of 0.35 and 1.42 for predicting no change", "least_change_taken_as_resolved": "0.95 eV"}}}, "known_limit": "Our DFT code often warns that a k-mesh, which is shifted off Γ, lacks the crystal's symmetry. For 107 bulk crystals with that warning, the HSE06 gaps were within 0.1 eV of VASP's. Its effect on the slabs is untested.", "warnings": ["HSE06 can miss a magnet's gap by over 1 eV. It makes those of iron(III)'s and chromium(III)'s oxides too wide, and those of manganese(II)'s compounds too narrow.", "Nothing tests how far the two crystals would react in time, or whether this interface could be grown. Other faces, endings or oxygen contents can give very different values."], "caution": "Some of these results are doubtful; see the notes after them.", "substrate": {"formula": "SrMnO3", "space_group": "Pm-3m", "lattice_lengths_A": [3.789, 3.789, 3.789], "face": "(100)", "cells_in_the_ending": 1, "outer_planes_before_relaxing": "Mn₂O₄, Sr₂O₂ at 1.9 Å", "on_the_relaxed_bare_face": "each element's outermost atom lies at a depth of 0.0 Å for O, 0.1 Å for Mn and 1.8 Å for Sr", "space_group_note": "The group is that without the spins. The cell was relaxed in a magnetic order of lower symmetry.", "hse06_gap_eV": 1.95, "r2scan_rvv10_gap_without_spin_orbit_coupling_eV": 0.97, "spin_orbit_coupling_included": false, "bare_ionisation_energy_eV": 7.93, "bare_electron_affinity_eV": 5.98}, "film": {"formula": "CaGeN2", "space_group": "I-42d", "lattice_lengths_A": [5.435, 5.435, 7.067], "face": "(001)", "cells_in_the_ending": 1, "outer_planes_before_relaxing": "N, CaGe at 0.9 Å, N₂ at 1.8 Å, CaGe at 2.7 Å (the cut goes through a plane of N₂, and leaves it partly filled, with N)", "on_the_relaxed_bare_face": "each element's outermost atom lies at a depth of 0.0 Å for N, 0.4 Å for Ca and 0.7 Å for Ge", "note": "The lattice lengths are the unstrained crystal's, and the bare levels the strained film's.", "hse06_gap_eV": 4.01, "r2scan_rvv10_gap_without_spin_orbit_coupling_eV": 3.28, "spin_orbit_coupling_included": true, "bare_ionisation_energy_eV": 5.14, "bare_electron_affinity_eV": 1.13}, "fit": "1 cell of CaGeN₂(001) on 1 of SrMnO₃(100), with [010] along [011], in 28.7 Å² and 104 atoms; the film is strained by −1.4% and −1.4% in the plane and +2.7% along its normal", "values": {"valence_offset_eV": 1.45, "conduction_offset_eV": 3.51, "work_of_separation_J_per_m2": 2.8, "shortest_distance_across_A": 1.79, "interface_dipole_eV": -1.34, "alignment": "staggered (type II), with the lower conduction edge in SrMnO₃ and the higher valence edge in CaGeN₂"}, "standard_errors": {"valence_offset_eV": 0.2, "conduction_offset_eV": 0.2, "interface_dipole_eV": 0.2}, "definitions": {"valence_offset_eV": "The film's valence edge less the substrate's.", "conduction_offset_eV": "The film's conduction edge less the substrate's.", "work_of_separation_J_per_m2": "The energy to part the interface into two relaxed slabs, with the film still strained.", "shortest_distance_across_A": "The shortest distance between an atom of the substrate and one of the film.", "interface_dipole_eV": "How far joining raises the film's levels against the substrate's, from where a common vacuum level puts them.", "standard_errors": "Rough allowances for tied endings, a field in a slab, charge in r²SCAN's bands or a semimetal's gap on the k-mesh. They aren't statistical, and leave out the method's own error."}, "search": ["the learned potential PET-MAD, with D3's dispersion, relaxed 32 placings of 2 pairs of endings, and has a work of separation of 2.67 J/m² for this one", "SrMnO₃ ends, before relaxing and in one cell of its face, in Mn₂O₄, Sr₂O₂ at 1.9 Å", "CaGeN₂ ends, before relaxing and in one cell of its face, in N, CaGe at 0.9 Å, N₂ at 1.8 Å, CaGe at 2.7 Å (the cut goes through a plane of N₂, and leaves it partly filled, with N)", "the potential has no spin, and was given Ge in place of Mn"], "other_endings": ["in the same DFT with SrMnO₃ ending in Sr₂O₂, Mn₂O₄ at 1.9 Å, which ranks 1.45 J/m² behind: valence offset +0.85 eV, conduction offset +2.91 eV, dipole +1.91 eV and work of separation 1.48 J/m², with a bare ionisation energy of 4.08 eV for SrMnO₃ and Ge–O nearest across (its joined cell's furthest atom, of N, moved 1.54 Å; less sure, for next to no gap in the joined cell, states deep in a bare slab's gap and a rearranged joined cell)"], "bonding": "shortest distance across 1.79 Å (N–Mn, the film's atom first); contacts within 1.17 times their covalent radii and 0.7 Å of both atoms' shortest: N–Mn 3.5 per nm² at 1.79 Å, Ge–O 3.5 per nm² at 1.94 Å, Ca–O 10.4 per nm² at 2.31–2.52 Å", "magnetism": ["bulk SrMnO₃ is antiferromagnetic, with 2.7 µB on Mn, which came lowest from 4 collinear starts in VASP's r²SCAN before it was relaxed, by 11 meV for each magnetic atom; longer and non-collinear orders weren't tried, and the real crystal's may differ", "in our DFT code's spheres, which differ from VASP's, its magnetic atoms nearest the interface have 2.2 to 2.5 µB on Mn, against 2.3 µB on Mn at the bare face; inside the slab they have 2.4 µB on Mn", "SrMnO₃'s cells are counted as magnetic ones, and its slab's moments needn't cancel", "SrMnO₃'s edges leave out spin–orbit coupling", "with spins started as in the bulk, the joined cell has 0.2 µB, and its parts 0.0"], "moments_of_the_structures_atoms_bohr_magnetons": [-0.0, 0.02, -0.0, -0.02, 2.39, -0.0, 0.0, -2.39, -0.0, -0.0, 0.0, -0.01, 0.0, 0.01, 2.39, -0.0, -0.0, -2.39, -0.0, -0.0, -0.0, -0.0, -0.0, 0.0, 2.39, -0.0, -0.0, -2.38, -0.0, -0.0, 0.0, -0.0, 0.0, -0.0, 2.4, 0.0, 0.0, -2.38, 0.0, 0.0, -0.0, -0.0, -0.0, -0.01, 2.37, -0.01, -0.02, -2.31, -0.01, -0.01, 0.0, 0.03, 0.0, 0.01, 2.53, 0.05, 0.01, -2.25, 0.0, 0.01, 0.0, 0.0, -0.0, 0.0, 0.0, -0.0, -0.0, 0.0, 0.0, -0.0, -0.0, 0.0, 0.0, -0.0, -0.0, 0.0, 0.0, -0.0, -0.0, 0.0, 0.0, -0.0, -0.0, 0.0, 0.0, -0.0, -0.0, 0.0, 0.0, -0.0, -0.0, -0.0, 0.0, -0.0, -0.0, -0.0, -0.0, -0.0, -0.0, -0.02, -0.05, -0.0, -0.01, -0.1], "structure": {"cell_A": [[5.358, 0.0, 0.0], [0.0, 5.358, 0.0], [0.0, 0.0, 56.0]], "symbols": "Sr O Sr O Mn O O Mn O O Sr O Sr O Mn O O Mn O O Sr O Sr O Mn O O Mn O O Sr O Sr O Mn O O Mn O O Sr O Sr O Mn O O Mn O O Sr O Sr O Mn O O Mn O O N Ca Ge N N Ca Ge N N Ca Ge N N Ca Ge N N Ca Ge N N Ca Ge N N Ca Ge N N Ca Ge N N Ca Ge N N Ca Ge N N Ca Ge N", "substrate_atoms": 60, "positions_from_the_learned_potential_A": [[2.68, 0.0, 7.19], [0.0, 5.36, 7.06], [0.0, 2.68, 7.19], [2.68, 2.68, 7.06], [0.0, 5.36, 8.93], [1.34, 4.02, 8.97], [1.34, 1.34, 8.97], [2.68, 2.68, 8.93], [4.02, 1.34, 8.97], [4.02, 4.02, 8.97], [5.36, 2.68, 10.88], [2.68, 2.68, 10.86], [2.68, 0.0, 10.88], [5.36, 5.36, 10.86], [2.68, 2.68, 12.76], [4.02, 1.34, 12.76], [4.02, 4.02, 12.76], [0.0, 0.0, 12.76], [1.34, 4.02, 12.76], [1.34, 1.34, 12.76], [2.68, -0.0, 14.66], [0.0, 0.0, 14.66], [-0.0, 2.68, 14.66], [2.68, 2.68, 14.66], [0.0, 0.0, 16.55], [1.34, 4.02, 16.55], [1.34, 1.34, 16.55], [2.68, 2.68, 16.55], [4.02, 1.34, 16.55], [4.02, 4.02, 16.55], [-0.0, 2.68, 18.44], [2.68, 2.68, 18.44], [2.68, -0.0, 18.44], [0.0, 0.0, 18.44], [2.68, 2.68, 20.34], [4.02, 1.34, 20.34], [4.02, 4.02, 20.34], [0.0, 0.0, 20.34], [1.34, 4.02, 20.34], [1.34, 1.34, 20.34], [2.68, -0.0, 22.23], [0.0, 0.0, 22.23], [-0.0, 2.68, 22.23], [2.68, 2.68, 22.23], [0.02, 5.36, 24.1], [1.32, 4.01, 24.13], [1.35, 1.32, 24.11], [2.66, 2.68, 24.11], [4.04, 1.35, 24.19], [4.02, 4.03, 24.22], [5.34, 2.62, 26.06], [2.53, 2.66, 26.01], [2.73, 0.0, 26.01], [0.14, 0.09, 26.21], [2.71, 2.72, 27.83], [3.71, 1.25, 27.93], [4.13, 3.88, 27.83], [0.03, 5.19, 28.06], [1.69, 4.31, 28.05], [1.21, 1.86, 28.42], [5.27, 4.12, 48.94], [0.67, 2.1, 48.57], [3.77, 4.61, 48.22], [4.21, 0.84, 47.4], [2.48, 3.51, 47.5], [0.72, 4.77, 46.54], [3.31, 2.17, 46.5], [1.94, 1.28, 45.63], [4.61, 3.09, 45.54], [3.34, 4.89, 44.67], [0.63, 2.18, 44.68], [1.57, 3.54, 43.8], [5.09, 0.86, 43.74], [3.33, 2.19, 42.87], [0.65, 4.87, 42.87], [4.68, 3.95, 41.96], [1.99, 0.43, 41.96], [0.66, 2.19, 41.05], [3.33, 4.87, 41.05], [4.25, 0.85, 40.15], [2.42, 3.53, 40.15], [0.65, 4.87, 39.24], [3.33, 2.19, 39.24], [2.0, 1.27, 38.33], [4.67, 3.11, 38.33], [3.33, 4.87, 37.42], [0.65, 2.19, 37.42], [1.57, 3.53, 36.52], [5.1, 0.85, 36.52], [3.33, 2.19, 35.61], [0.65, 4.87, 35.61], [4.7, 3.97, 34.64], [2.03, 0.44, 34.81], [0.72, 2.14, 33.74], [3.31, 4.92, 33.81], [4.2, 0.97, 32.99], [2.41, 3.63, 32.85], [0.41, 4.74, 31.96], [3.28, 2.24, 31.98], [1.81, 1.35, 31.31], [4.53, 2.98, 30.83], [2.96, 5.2, 29.8], [0.43, 1.82, 30.19], [5.26, 0.13, 29.83]], "relaxed_positions_A": [[2.68, 0.0, 7.19], [0.0, 5.36, 7.06], [0.0, 2.68, 7.19], [2.68, 2.68, 7.06], [0.0, 5.36, 8.93], [1.34, 4.02, 8.97], [1.34, 1.34, 8.97], [2.68, 2.68, 8.93], [4.02, 1.34, 8.97], [4.02, 4.02, 8.97], [5.36, 2.68, 10.88], [2.68, 2.68, 10.86], [2.68, 0.0, 10.88], [5.36, 5.36, 10.86], [2.68, 2.68, 12.76], [4.02, 1.34, 12.76], [4.02, 4.02, 12.76], [0.0, 0.0, 12.76], [1.34, 4.02, 12.76], [1.34, 1.34, 12.76], [2.68, 0.0, 14.66], [0.0, 0.0, 14.66], [0.0, 2.68, 14.66], [2.68, 2.68, 14.66], [0.0, 0.0, 16.55], [1.34, 4.02, 16.55], [1.34, 1.34, 16.55], [2.68, 2.68, 16.55], [4.02, 1.34, 16.55], [4.02, 4.02, 16.55], [0.0, 2.68, 18.44], [2.68, 2.68, 18.44], [2.68, 0.0, 18.44], [0.0, 0.0, 18.44], [2.68, 2.68, 20.34], [4.02, 1.34, 20.34], [4.02, 4.02, 20.34], [0.0, 0.0, 20.34], [1.34, 4.02, 20.34], [1.34, 1.34, 20.34], [2.68, 0.0, 22.23], [0.0, 0.0, 22.23], [0.0, 2.68, 22.23], [2.68, 2.68, 22.23], [0.02, 5.37, 24.15], [1.33, 4.0, 24.12], [1.37, 1.33, 24.07], [2.68, 2.68, 24.1], [4.04, 1.37, 24.16], [4.01, 4.03, 24.2], [5.35, 2.68, 26.04], [2.54, 2.62, 26.04], [2.71, -0.01, 25.98], [0.1, 0.07, 26.01], [2.72, 2.71, 27.85], [3.76, 1.22, 27.97], [4.13, 3.93, 27.86], [0.0, 5.31, 28.04], [1.56, 4.26, 28.05], [1.12, 1.7, 28.33], [5.24, 4.12, 48.9], [0.64, 2.09, 48.53], [3.74, 4.6, 48.18], [4.18, 0.83, 47.36], [2.45, 3.5, 47.46], [0.69, 4.77, 46.51], [3.29, 2.16, 46.46], [1.91, 1.27, 45.6], [4.58, 3.08, 45.5], [3.31, 4.88, 44.63], [0.6, 2.18, 44.64], [1.54, 3.53, 43.76], [5.06, 0.86, 43.7], [3.3, 2.18, 42.83], [0.63, 4.86, 42.83], [4.65, 3.94, 41.92], [1.96, 0.42, 41.92], [0.63, 2.18, 41.02], [3.3, 4.86, 41.01], [4.22, 0.85, 40.11], [2.39, 3.52, 40.11], [0.63, 4.86, 39.2], [3.3, 2.18, 39.2], [1.97, 1.26, 38.29], [4.64, 3.1, 38.29], [3.31, 4.86, 37.39], [0.63, 2.18, 37.38], [1.54, 3.52, 36.48], [5.07, 0.84, 36.48], [3.3, 2.18, 35.57], [0.63, 4.86, 35.57], [4.68, 3.96, 34.59], [1.99, 0.43, 34.76], [0.67, 2.14, 33.76], [3.28, 4.91, 33.77], [4.17, 0.96, 32.95], [2.38, 3.61, 32.82], [0.4, 4.75, 31.97], [3.25, 2.22, 31.94], [1.8, 1.34, 31.22], [4.51, 2.97, 30.81], [2.92, 5.14, 29.7], [0.4, 1.82, 30.13], [5.22, 0.08, 29.82]], "largest_force_eV_per_A": 0.038}, "notes_on_the_results": {"warnings": ["Alone, the slab of SrMnO₃ has states deep in its gap, as a face that isn't fully reconstructed does. Its bare levels, the dipole and the work may therefore be far from a real surface's, and so may the line-up where the crystals hardly bond.", "The slab of CaGeN₂ carries a field, by which its levels are put 0.21 eV higher at the interface than in its middle. The values are less sure for that.", "CaGeN₂'s bare levels, and so the dipole, are those of its partly filled plane, and may be far from a real surface's. So may the line-up, where the crystals hardly bond.", "In r²SCAN's narrower gaps the two crystals' bands overlap, so charge that passes between them may make the offsets too small."]}, "run_times": ["structure search with the learned potential PET-MAD and D3 (104 atoms): 421 s on 16 vCPUs (AMD EPYC).", "r²SCAN+rVV10 potentials and edges of a bulk crystal in our DFT code, 2 runs (8 to 10 atoms): 5 to 9 s each on 16 vCPUs (AMD EPYC).", "HSE06 band edges of a bulk crystal in our DFT code, 2 runs (8 to 10 atoms): 9 to 10 s each on 16 vCPUs (AMD EPYC, Intel Xeon).", "r²SCAN+rVV10 relaxation of a slab in our DFT code, 3 runs (44 to 104 atoms): 60 to 2,788 s each on 16 vCPUs (Intel Xeon).", "r²SCAN+rVV10 single point of a slab in our DFT code, 3 runs (44 to 104 atoms): 24 to 305 s each on 16 vCPUs (Intel Xeon).", "r²SCAN+rVV10 relaxation of a slab in our DFT code, 2 runs (60 atoms): 648 to 760 s each on 16 vCPUs (AMD EPYC, Intel Xeon).", "r²SCAN+rVV10 single point of a slab in our DFT code, 2 runs (60 atoms): 324 to 806 s each on 16 vCPUs (AMD EPYC, Intel Xeon)."]}